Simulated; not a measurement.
{"series": "Local modes of H_i(0) across hosts", "what_changes": "the host", "about": "These values are gathered from the members' own records, and the series may have further members that aren't given here. A pair of members is compared in the methods that have both. The methods disagree on it if two put it in opposite orders, each by more than any stated margin, and it's otherwise too close to tell if one is within that margin. Signs are counted likewise. A percentage is null where the mean size is within the margin. Agreement between methods doesn't show that they're right.", "quantities": [{"quantity": "the harmonic wavenumber of the highest local vibrational mode of the defect's light atoms and their neighbours, in cm⁻¹", "methods_and_checks": ["Plane-wave PAW DFT in VASP, by finite displacements, in cells of 64 to 224 sites. Each method relaxes the defect itself, on one fixed lattice. A mode counts as local only outside the host's phonon bands, so a defect with none may still vibrate faster than one whose mode lies in a gap between them. Another method's value is for the mode that is highest in r²SCAN, though it may not be that method's own highest. It's r²SCAN's value times their ratio, which may be from a smaller cell or fewer k-points. A small v is a vacancy. For modes of H, r²SCAN passed a check against 43 measured lines, mostly stretches, in Si, Ge, III–V and II–VI compounds and oxides. Taking the anharmonic fundamental where one is given, it was 3.3% off on average and 12% at worst, and its changes between defects in one host were 15% off, with the right sign in all 61 that were over 3%. Ten of those stretches have only a harmonic value, which was 5% too high on average. With the same anharmonic shifts, HSE06 was about 4% off (mostly too high), PBEsol 6% (mostly too low) and RPBE 3%."], "members": [{"member": "bulk 2H-MoS₂", "note": "In r²SCAN it lies 339% above the host's phonon bands. The light atom with the largest share is H (98%), which is nearest to S at 1.40 Å.", "r²SCAN": 2088.0, "HSE06": 2246.0, "PBEsol": 1764.0, "RPBE": 1944.0}, {"member": "bulk 2H-WS₂", "note": "In r²SCAN it lies 306% above the host's phonon bands. The light atom with the largest share is H (98%), which is nearest to S at 1.43 Å.", "r²SCAN": 1824.0, "HSE06": 1965.0, "PBEsol": 1532.0, "RPBE": 1726.0}, {"member": "cubic BN", "note": "In r²SCAN it lies 109% above the host's phonon bands. The light atom with the largest share is H (96%), which is nearest to N at 1.06 Å and B at 1.29 Å.", "r²SCAN": 2741.0, "HSE06": 2724.0, "PBEsol": 2890.0, "RPBE": 2866.0}, {"member": "cuprite Cu₂O", "note": "In r²SCAN it lies 73% above the host's phonon bands. The light atom with the largest share is H (96%), which is nearest to Cu at 1.82 Å and Cu at 1.82 Å.", "r²SCAN": 1120.0, "HSE06": 1052.0, "PBEsol": 1098.0, "RPBE": 1045.0}, {"member": "diamond", "note": "In r²SCAN it lies 98% above the host's phonon bands. The light atom with the largest share is H (98%), which is nearest to C at 1.13 Å and C at 1.13 Å.", "r²SCAN": 2675.0, "HSE06": 2660.0, "PBEsol": 2819.0, "RPBE": 2765.0}, {"member": "zinc-blende BAs", "note": "In r²SCAN it lies 222% above the host's phonon bands. The light atom with the largest share is H (95%), which is nearest to B at 1.21 Å and As at 1.73 Å.", "r²SCAN": 2355.0, "HSE06": 2418.0, "PBEsol": 2354.0, "RPBE": 2405.0}], "agreement": {"margin": 10.0, "all methods": {"on_each_member's_sign": {"agree": 6, "disagree": 0}, "on_each_pair's_order": {"agree": 15, "disagree": 0}}, "HSE06 against r²SCAN": {"on_each_member's_sign": {"agree": 6, "disagree": 0}, "on_each_pair's_order": {"agree": 15, "disagree": 0}, "mean_difference": 43.7, "mean_absolute_difference_as_percent_of_the_mean_size": 3.6, "mean_absolute_difference_in_changes_between_members_as_percent_of_their_mean_size": 15.4}, "PBEsol against r²SCAN": {"on_each_member's_sign": {"agree": 6, "disagree": 0}, "on_each_pair's_order": {"agree": 15, "disagree": 0}, "mean_difference": -57.7, "mean_absolute_difference_as_percent_of_the_mean_size": 7.3, "mean_absolute_difference_in_changes_between_members_as_percent_of_their_mean_size": 33.8}, "RPBE against r²SCAN": {"on_each_member's_sign": {"agree": 6, "disagree": 0}, "on_each_pair's_order": {"agree": 15, "disagree": 0}, "mean_difference": -8.67, "mean_absolute_difference_as_percent_of_the_mean_size": 4.5, "mean_absolute_difference_in_changes_between_members_as_percent_of_their_mean_size": 18.6}}}]}